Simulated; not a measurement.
{"reaction": "RuOF4 + SiCl3 → RuOF3 + SiCl3F", "what": "Abstraction in the gas: SiCl3 takes F from Ru.", "about": "One reaction of two uncharged molecules in the gas. The first is a precursor for atomic layer or chemical vapour deposition, a fragment of one or the product of its earlier exchanges, and the other a co-reactant, etchant, by-product or radical that it may meet. Such reactions run where doses overlap, and are only analogues of those on a surface. The reaction was listed by rule, so the same pair may react faster in another way, and its molecules may never have been made. Each is taken as a monomer, though some, such as BH3 and many of Al's, dimerise. Formulas show which atoms are joined, and no multiple bonds.", "method": {"program": "PySCF 2.15.1, in Gaussian basis sets with density fitting. Elements beyond Kr have scalar-relativistic core potentials, and lighter ones no relativity.", "search": "The learned potential OrbMol-v2 searched each molecule's shapes, conformers and spins. It sought the path from random guesses with the bonds half made, and by drawing the free molecules together, and followed each saddle down on both sides. Isomers of one complex are taken to interconvert freely.", "structures": "The lowest few forms of each molecule and the lowest path's saddles were relaxed in ωB97X-D3(BJ), in def2-TZVP with def2-SVP on C and H. So were that path's intermediates, and the reactants' complex and the deepest one where the potential binds them by over 34 kJ/mol, in one whole spin. That functional also gave the harmonic vibrations (by finite differences), the dipoles, the Mayer bond orders and the Hirshfeld charges, whose free atoms are spherical, spin-restricted Hartree–Fock ones.", "energies": "Single points on those structures in def2-TZVPD, with no counterpoise correction. ωB97M-V is the main method, and each molecule has the spin that is lowest in it. Open shells are unrestricted, and so is a singlet saddle, pair's complex or molecule with a partly filled d shell, where ωB97X-D3(BJ) finds that lower. Those states were tested for stability only in that functional, from which the others start. The d⁰ molecules of Cr, Ru and Os were tested too, unless a doubt says otherwise, but are taken as open shells only where all four functionals prefer that by 8 kJ/mol or more, since exact exchange favours it. Other singlet molecules are restricted and untested. r²SCAN has no exact exchange, and usually puts barriers too low. Spin–orbit coupling is left out, but for the levels of free O, OH and halogen atoms, which are from separate first-order PBE0 runs in our DFT code.", "CCSD(T)": "On restricted Hartree–Fock orbitals with a frozen core, in def2-TZVPP, plus MP2's change on going to def2-QZVPP. It isn't extrapolated to a complete basis. Transition metals' outer s and p shells, and the d shells of Ga to Br and In to I, are correlated in these valence bases with no counterpoise correction, which overbinds their saddles and complexes (by up to 26 kJ/mol, or 39%, in a few tests in MP2).", "thermal_terms": "Ideal gases at 1 bar, of rigid rotors with unscaled harmonic vibrations, each in one conformer. The entropy of modes under about 100 cm⁻¹ is damped by Grimme's formula. All the methods share these terms.", "rates": "Transition-state theory from the free reactants over each saddle, with Eckart's tunnelling. That is in series with their meeting, as hard spheres 5 Å across, and with the products' parting, by detailed balance with such a meeting (or for a single product, with its falling apart at kT/h). They're forward rates, in the limit of high pressure, with any complex in a steady state. An error of 10 kJ/mol changes one eightfold at 300 °C. The shared entropies' error can be tenfold too, and isn't in the spread."}, "known_errors": ["Against measurements on small molecules, ωB97M-V missed three of our five marks. Its reaction enthalpies are off by 7 kJ/mol on average (8%) in 27 cases with no transition metal, which passed, and by 20 (24%) in 14 with one, which missed. Its 16 rates of abstraction are off threefold on average, which passed. Its 12 other rates are off twentyfold, and their changes between like cases by 106%, which missed. The worst are its only two of transition metals: Ti(NMe2)4 with NH3 is ten million times too slow, for no known reason, and Fe(CO)4 with H2, which changes spin, 20,000 times too fast. Its 20 activation energies are off by 7 kJ/mol (42%), which missed. In that order CCSD(T), which lacks that Ti case, is off by 6%, 16%, elevenfold, eightfold and 21%. Four more cases have no calculated rate. Nearly all the rates are of silanes and germanes, and none is of Mo, W, Ru, Rh or Ir, nor of an exchange between centres, a silylation, an addition to an oxo or a transfer of O.", "In 47 random cases with a rate, most of them small, a separate search from other random starts gave one over ten times higher in 1 (2%), by 300,000 times, and over ten times lower in 2.", "DFT refines only the potential's lowest saddle for a stage, unless that fails. "], "molecules": {"RuOF4": {"spin": "singlet", "other_spins_over_it_kJ_mol": {"triplet": {"ωB97M-V": 39.7, "PW6B95-D3(BJ)": 29.9, "PBE0-D3(BJ)": 22.1, "r²SCAN-D4": 12.0}}, "reacting_bonds": ["Ru–F 1.83 Å, order 0.83"], "charges_e": ["Ru +1.00"], "dipole_D": 2.36, "symmetry_number": 4}, "SiCl3": {"spin": "doublet", "dipole_D": 0.59, "symmetry_number": 3}, "RuOF3": {"spin": "doublet", "charges_e": ["Ru +0.94"], "dipole_D": 2.5, "symmetry_number": 1}, "SiCl3F": {"spin": "singlet", "reacting_bonds": ["Si–F 1.58 Å, order 1.18"], "charges_e": ["Si +0.42"], "dipole_D": 0.54, "symmetry_number": 3}}, "reaction_enthalpy_at_298_K_kJ_mol": {"ωB97M-V": -378.8, "PW6B95-D3(BJ)": -355.8, "PBE0-D3(BJ)": -342.2, "r²SCAN-D4": -300.9, "CCSD(T)": -360.3, "range": "77.9 kJ/mol, 22% of their mean size", "signs": "agree"}, "of_which_zero_point_kJ_mol": -1.8, "reaction_entropy_at_298_K_J_mol_K": 24.5, "ωB97M-V_reaction_free_energy_at_1_bar_kJ_mol": {"100 °C": -387.9, "200 °C": -390.2, "300 °C": -392.5, "400 °C": -394.7}, "paths": [{"whole_spin": "doublet", "tries": 80, "path": "The lowest found. A lower one may exist.", "stages": [{"no_barrier": "On the potential the free reactants can fall together into the products' complex with no barrier. ωB97X-D3(BJ) single points at 18 places on that approach, from -168 to -414 kJ/mol over those molecules in their lowest spins, show none over 4 kJ/mol, though one between two of them wouldn't show, and that functional and basis tend to bind more than ωB97M-V does."}], "lowest_complexes_found": [{"what": "the products' complex", "enthalpy_over_the_free_reactants_at_298_K_kJ_mol": {"ωB97M-V": -411.8, "PW6B95-D3(BJ)": -388.2, "PBE0-D3(BJ)": -369.6, "r²SCAN-D4": -333.4, "range": "78.4 kJ/mol, 21% of their mean size", "signs": "agree"}, "entropy_at_298_K_J_mol_K": -140.7, "parting": ["Ru–F 2.33 Å, order 0.15"], "forming": ["Si–F 1.62 Å, order 0.95"], "charge_on_the_first_reactants_atoms_e": -0.27, "spin_on_them": 1.0}, {"what": "the reactants' complex", "enthalpy_over_the_free_reactants_at_298_K_kJ_mol": {"ωB97M-V": -10.7, "PW6B95-D3(BJ)": -15.6, "PBE0-D3(BJ)": -13.0, "r²SCAN-D4": -16.9, "range": "6.2 kJ/mol, 44% of their mean size", "signs": "agree"}, "entropy_at_298_K_J_mol_K": -136.4, "parting": ["Ru–F 1.84 Å, order 0.78"], "forming": ["Si–F 2.94 Å, order 0.03"], "charge_on_the_first_reactants_atoms_e": 0.01, "spin_on_them": 0.03}]}], "rates": {"no_saddle": "The methods enter only by the reaction's free energy, so their agreement says nothing of the rate's error.", "°C": [100, 200, 300, 400], "log10_rate_constant_cm3_per_molecule_and_s": {"hard spheres": [-9.6, -9.6, -9.5, -9.5]}, "ωB97M-V_log10_chance_per_collision": [0.0, 0.0, 0.0, 0.0], "ωB97M-V_limited_at_300_°C_by": "the reactants' meeting, so this is only a ceiling, and the need to line up can make the real rate far lower"}, "run_times": ["search over shapes, conformers and spins, with the learned potential OrbMol-v2, 4 runs (4 to 6 atoms): 13 to 29 s each on 4 vCPUs (AMD EPYC).", "ωB97X-D3(BJ) relaxations and vibrations, and single points in four functionals, in PySCF, 2 runs (5 to 6 atoms): 2,791 to 3,253 s each on 16 vCPUs (AMD EPYC).", "ωB97X-D3(BJ) relaxations and vibrations, and single points in four functionals, in PySCF (4 atoms): 217 s on 4 vCPUs (AMD EPYC).", "ωB97X-D3(BJ) relaxations and vibrations, and single points in four functionals, in PySCF (5 atoms): 98 s on 8 vCPUs (AMD EPYC).", "search for a reaction's path, with the learned potential OrbMol-v2 (10 atoms): 176 s on 16 vCPUs (AMD EPYC).", "ωB97X-D3(BJ) single points along a path, in PySCF (10 atoms): 2,871 s on 16 vCPUs (AMD EPYC).", "ωB97X-D3(BJ) relaxation of a complex, its vibrations, and single points in four functionals, in PySCF, 2 runs (10 atoms): 1,659 to 3,580 s each on 16 vCPUs (AMD EPYC).", "CCSD(T) in a triple-zeta basis, and MP2 in that and a quadruple-zeta one, in PySCF, 4 runs (4 to 6 atoms): 212 to 1,675 s each on 8 vCPUs (AMD EPYC, Intel Xeon)."]}